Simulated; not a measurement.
{"formula": "Na2GdF6", "space_group": "P321", "property": "orbital make-up of the electronic states", "method": {"name": "r²SCAN, with Löwdin's projections of the states", "program": "our DFT code", "known_error": "In our tests on 61 crystals, our DFT code and VASP agreed within 0.05 eV on a centre and 1 point on a share nine times in ten, but another choice of orbitals often changes a share by 10 to 60% of itself, and typically moves a centre by 0.1 eV, or by 0.3 for an early metal's d and 0.7 for a metal's p."}, "notes": ["Our DFT code projects the states on free atoms' orbitals, made orthogonal by Löwdin's method, and our own script averages over energy, so counts and shares are approximate.", "A shell's centre is the mean energy of the middle 80% of its filled states, over all its element's atoms, and its marks are the means around their 10% and 90% points. Its count includes its share of the bonds, so a formally empty shell has one too.", "What a shell has below the lowest energy that is counted, as in the 2s bands of N, O and F, is left out, so its count can be short.", "r²SCAN puts Gd's filled 4f states about 3 eV too high, and its empty ones too low.", "Energies are from the valence-band top, and states are counted down to −12 eV. A shell may have gaps between its marks, so its centre is a mean and needn't be a level. Weight in a distant band can pull a mark far out, and the centre too.", "The shares of the highest filled and the lowest empty state are means over any states that are degenerate with them. Those within 0.3 eV can differ, since a flatter band nearby can outweigh that state.", "The rest of the states lies in shells that aren't named, such as most elements' outer s, or in no orbital, as between the atoms. Most metals' empty p shells aren't projected on, so their neighbours' counts and shares take in part of that weight.", "The d shell of Gd is wide enough to take in part of the neighbours' states, so its weight in the filled states can be too high.", "These states are calculated without spin–orbit coupling, which would split Gd 4f.", "The remaining notes are on the crystal's structure and ground state.", "r²SCAN can choose the wrong magnetic order, or give one to a crystal that really has none."], "caution": "The crystal's structure or ground state is in some doubt; see the notes after the results.", "structure": {"cell": {"a": 6.003, "c": 7.226}, "sites": [["Na", "2d", "1/3", "2/3", 0.449], ["Na", "2d", "1/3", "2/3", 0.9773], ["Gd", "2c", 0, 0, 0.254], ["F", "3e", 0.7502, 0, 0], ["F", "3f", 0.7435, 0, 0.5], ["F", "6g", 0.0151, 0.3873, 0.2336]], "relaxed_in": "r²SCAN", "starting_structure": "a guess, made by putting other elements into another crystal's structure, and relaxing or resizing it with learned potentials"}, "values": {"filled_shells": {"Gd 5d": {"electrons_per_atom": 0.9, "centre_eV": -2.3, "lower_mark_eV": -3.1, "upper_mark_eV": -1.0}, "Gd 4f": {"electrons_per_atom": 7.0, "centre_eV": -0.6, "lower_mark_eV": -1.6, "upper_mark_eV": -0.2}, "F 2p": {"electrons_per_atom": 5.5, "centre_eV": -1.42, "lower_mark_eV": -2.7, "upper_mark_eV": -0.4}}, "shares_within_0.3_eV_of_the_valence_band_top_percent": {"F 2p": 62, "Gd 4f": 37, "Gd 5d": 1, "the rest": 1}, "shares_within_0.3_eV_of_the_conduction_band_bottom_percent": {"F 2p": 97, "Gd 4f": 2, "the rest": 1}, "shares_of_the_highest_filled_state_percent": {"F 2p": 93, "Gd 4f": 6, "the rest": 1}, "shares_of_the_lowest_empty_state_percent": {"F 2p": 98, "Gd 4f": 1, "the rest": 1}}, "ground_state": {"method": "r²SCAN", "program": "our DFT code", "energy_above_hull_meV_per_atom": 73, "magnetic_order": "antiferromagnetic"}, "notes_on_the_results": {"notes": ["The remaining notes are on the crystal's structure and ground state.", "The crystal's relaxation began in space group P321 with 9 atoms in the primitive cell, and didn't keep that symmetry.", "The pattern of the opposed spins is in doubt, since the order that was lowest in rougher runs seems to lack a change of structure by which the ground state gained.", "Against the structure on which the magnetic orders were first compared, the lowest one's relaxation shifts atoms by up to 0.14 Å.", "In r²SCAN, a gap as narrow as this crystal's is often half the real one, or less."]}, "run_times": {"this_property": ["Our DFT code, r²SCAN single point with density of states (36 atoms, 147 k-points, 484-point k-mesh for the density of states, spin-polarised): 4.5 min on 16 vCPUs (Intel Xeon)."]}}